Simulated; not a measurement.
{"series": "Thermal ALD from Mo(PhEt)2 and HCOOH", "what_changes": "the film or its face", "about": "These values are gathered from the members' own records, and the series may have further members that aren't given here. A pair of members is compared in the methods that have both. The methods disagree on it if two put it in opposite orders, each by more than any stated margin, and it's otherwise too close to tell if one is within that margin. Signs are counted likewise. A percentage is null where the mean size is within the margin. Agreement between methods doesn't show that they're right.", "quantities": [{"quantity": "the lowest temperature at which the film grows, limited or not, in K", "methods_and_checks": ["Our own mean-field simulations of thermal ALD on one face of the film, every 25 °C from 50 to 650 °C, with rate constants from plane-wave DFT: rev-vdW-DF2's structures and vibrations, and each functional's single points. Doses are 10 Pa of the precursor for 2 s and 100 Pa of each co-reactant for 10 s. optB88-vdW is close kin to rev-vdW-DF2, and RPBE has no dispersion, which can give a molecule a false barrier to landing. The model has only the film's own surface and buries free carbon only where a quantity says so, so it can miss the decomposition that ends a real window. It assumes that by-products never return, so that an uphill cycle can run, that a dose of Si or B limits itself, and that just one layer of a compound film can react in a cycle, and mixes freely. It also assumes that H and a co-reactant's own species don't crowd the precursor's, though in DFT's layers they do. Many windows rest on that, so a note gives rev-vdW-DF2's value with shared crowding where it differs. Each cycle has its own list of steps, whose choice can change a carbon-bearing precursor's growth hundreds of times, and decide whether there is any. A full layer can jam, since a step's products need their whole size in it, which can give a false lack of growth. Growth can be very sensitive to those sizes: making one residue 7% smaller cut one cycle's a hundredfold, and giving fragments that differ only in H their own sizes, in place of one, moved some onsets by over 200 K, in several functionals alike. Growth counts as the film's where it's near its composition, the precursor doesn't go on depositing with its residues, and no one foreign solid stays favoured, with over one atom a nm² of its foreign elements on the face, through all the doses (in unlimited growth, the precursor's) of the last cycle, or of most of the last ones where they swing. One usually is after some dose, so a real film may be impure. Growth doesn't count as self-limited where a longer dose of the precursor, or of a co-reactant with Al or Zn, was found to raise the deposit steeply, to several layers. All four functionals put every checked deposition from a halide, a carbonyl or RuO4 too far uphill, by about half of its enthalpy's mean size, so a lack of growth, or etching, may be false even where they agree. This model missed our pass mark against published processes (70% of each outcome right, and temperatures within 50 K, better than guessing their median and 75% in order). So did an earlier version, whose cases guided its changes. It ran at its own doses, on flat faces, and is fitted to no case, but wasn't built blind to any. Growth counted, self-limited or not, at any temperature that the paper tried, unless one foreign solid stayed favoured. The figures are rev-vdW-DF2's. Its new cases are too few for a pass. Of 6 processes that grew the metal, it grew it in 3, but all of those are just old cases with one more dose. In 6 that grew an oxide or a nitride, it grew no metal, but nothing else either. For 7 precursors, its temperatures of decomposition were a mean 219 K from the published ones (42% of the absolute temperature; +162 K with its sign), or 120 K (23%; +40 K) if their carbon can become graphite, against 85 K for guessing their median. Many of the published ones are only upper bounds, and one is disputed. On the old cases, which are no test of the changes, it grew the metal in 19 of the 24 that did (RPBE in 4, and rev-vdW-DF2 in 2 if every adsorbate crowds every other), and wrongly in 3 of the 11 that didn't. It was off by 78 K (16%; +58 K) in 18 lowest reported temperatures of growth, against 47 K for guessing, and by 267 K (50%; +255 K) in 8 of decomposition, or 126 K (24%; +37 K) with graphite, against 86 K. Temperatures outside 50 to 650 °C count as those ends, and without graphite 9 of the 15 precursors didn't decompose below 650 °C. Most of the processes that grew the metal burn the ligands of Ru, Rh or Ir, and none confirms the model's growth from a chloride, or of a silicide or an aluminide. The model also missed our pass mark on published processes for Co, Cu, Ni, Pt, W and four nitrides, with no silicide or aluminide among them. They were listed beforehand, but the model was then changed after runs on closely related cycles, and a few weren't calculated. In rev-vdW-DF2 it grew the metal in 13 of 15 that did (7 if every adsorbate crowds every other, and 4 in RPBE), though two of those were only a Cu precursor's own decomposition. The count stayed at 13 until more of nitrogen's steps were added, which made it 14, but that came after these results had been seen, so the gain is no test. It grew the metal in just 2 of 12 more that had been set aside as poorer tests. It grew a conducting nitride in 2 of 10 that did, and only from 450 °C. Of 28 that gave an oxide, another nitride or nothing, it wrongly grew the conductor in 11 (4 with that crowding), and nothing in 14. With O₂ or O₃ as the only co-reactant, all 12 processes of Co, Cu, Ni and W really gave oxides, but it gave the metal in 7. It was off by a mean 122 K (23% of the absolute temperature; +89 K with its sign) in 11 lowest reported temperatures of growth, most of all on the nitrides, against 79 K for guessing their median. In 11 temperatures of decomposition, many only bounds and none on Cu or Ni, it was off by 264 K (51%; +264 K), or 135 K (26%; +84 K) with graphite, against 66 K. Those figures count as 650 °C the 2 that didn't grow below that, and the 7 that didn't decompose (1 with graphite)."], "members": [{"member": "Mo(110)", "note": "None up to 923 K in RPBE. With shared crowding, none. The cycles already deposit from 548 K in r²SCAN+rVV10 (solid MoC), and only the favouring of that solid keeps this from counting. How much of it would form wasn't calculated. At 400 °C rev-vdW-DF2 favours solid C after Mo(PhEt)2, by 0.50 eV an atom; and MoO2 after HCOOH, by 0.63 eV an atom. The model keeps such atoms on top, for another dose to remove, so a real film may be less pure, or that solid. The precursor's carbon has no sink in the model's main runs, so any that stays shuts the face, and limits the growth by assumption. A lack of deposition by the precursor alone, or a window's upper end, is therefore no sign that it's stable. In the other limit, if its carbon can also become graphite with no barrier, which may be too easy, the precursor alone first goes on depositing at 200 °C in rev-vdW-DF2. Only bare C atoms and chains become graphite, so any other fragments can jam the face, and delay that by over 100 K. At 375 °C in rev-vdW-DF2; 400 °C in optB88-vdW, where no growth is given, Mo starts to deposit within 200 more cycles, though perhaps not as the pure film. A functional was run so long at one temperature at most, so growth may start late at others too. Near or below the simulated amounts of O*, DFT's layers rebuild the face or react, so their saturation is unsure, and a real face may go on reacting.", "rev-vdW-DF2": 673.0, "r²SCAN+rVV10": 673.0, "optB88-vdW": 723.0}, {"member": "Mo(111)", "note": "None up to 923 K in rev-vdW-DF2, optB88-vdW and RPBE. How much of it would form wasn't calculated. At 475 to 525 °C in rev-vdW-DF2; 275 to 325, 500 and 550 °C in r²SCAN+rVV10; 500 °C in optB88-vdW the deposit rises in step with the precursor's dose, though the precursor alone deposits almost nothing. That run has only the shared steps, and may crowd the precursor's own O, N or Si differently, so either result may be false. As the precursor lands, a ligand already lets go of much of its hold on the metal, so its binding includes that, and its first barriers aren't those of the whole molecule. Whether a search finds such a form is partly chance, and can make similar precursors' binding differ by over 2 eV. The precursor's carbon has no sink in the model's main runs, so any that stays shuts the face, and limits the growth by assumption. A lack of deposition by the precursor alone, or a window's upper end, is therefore no sign that it's stable. In the other limit, if its carbon can also become graphite with no barrier, which may be too easy, the precursor alone first goes on depositing at 50 °C in rev-vdW-DF2. Only bare C atoms and chains become graphite, so any other fragments can jam the face, and delay that by over 100 K. Growth counts as self-limited at 125 °C in rev-vdW-DF2; 100 to 125 and 525 °C in r²SCAN+rVV10, though it's unlimited at a lower temperature. Only thresholds tell the two apart, so it may still rise in step with the dose. Near or below the simulated amounts of O*, DFT's layers rebuild the face or react, so their saturation is unsure, and a real face may go on reacting.", "r²SCAN+rVV10": 823.0}, {"member": "Mo(321)", "note": "None up to 923 K in optB88-vdW and RPBE. With shared crowding, none. How much of it would form wasn't calculated. At 375 °C rev-vdW-DF2 favours solid MoC after Mo(PhEt)2, by 0.31 eV an atom; and MoO2 after HCOOH, by 0.59 eV an atom. The model keeps such atoms on top, for another dose to remove, so a real film may be less pure, or that solid. In the model all sites are alike, and each fragment and top has the best place that was found, so on this face every site can act as the step's edge, and the terraces have no paths of their own. As the precursor lands, a ligand already lets go of much of its hold on the metal, so its binding includes that, and its first barriers aren't those of the whole molecule. Whether a search finds such a form is partly chance, and can make similar precursors' binding differ by over 2 eV. The precursor's carbon has no sink in the model's main runs, so any that stays shuts the face, and limits the growth by assumption. A lack of deposition by the precursor alone, or a window's upper end, is therefore no sign that it's stable. Only bare C atoms and chains become graphite, so any other fragments can jam the face, and delay that by over 100 K. At 350 °C in optB88-vdW, where no growth is given, Mo starts to deposit within 200 more cycles, though perhaps not as the pure film. A functional was run so long at one temperature at most, so growth may start late at others too. Near or below the simulated amounts of C* and O*, DFT's layers rebuild the face or react, so their saturation is unsure, and a real face may go on reacting."}]}, {"quantity": "the lowest temperature at which the precursor by itself goes on depositing its metal, or a carbide, nitride, oxide or phosphide of it, in K", "methods_and_checks": ["Our own mean-field simulations of thermal ALD on one face of the film, every 25 °C from 50 to 650 °C, with rate constants from plane-wave DFT: rev-vdW-DF2's structures and vibrations, and each functional's single points. Doses are 10 Pa of the precursor for 2 s and 100 Pa of each co-reactant for 10 s. optB88-vdW is close kin to rev-vdW-DF2, and RPBE has no dispersion, which can give a molecule a false barrier to landing. The model has only the film's own surface and buries free carbon only where a quantity says so, so it can miss the decomposition that ends a real window. It assumes that by-products never return, so that an uphill cycle can run, that a dose of Si or B limits itself, and that just one layer of a compound film can react in a cycle, and mixes freely. It also assumes that H and a co-reactant's own species don't crowd the precursor's, though in DFT's layers they do. Many windows rest on that, so a note gives rev-vdW-DF2's value with shared crowding where it differs. Each cycle has its own list of steps, whose choice can change a carbon-bearing precursor's growth hundreds of times, and decide whether there is any. A full layer can jam, since a step's products need their whole size in it, which can give a false lack of growth. Growth can be very sensitive to those sizes: making one residue 7% smaller cut one cycle's a hundredfold, and giving fragments that differ only in H their own sizes, in place of one, moved some onsets by over 200 K, in several functionals alike. Growth counts as the film's where it's near its composition, the precursor doesn't go on depositing with its residues, and no one foreign solid stays favoured, with over one atom a nm² of its foreign elements on the face, through all the doses (in unlimited growth, the precursor's) of the last cycle, or of most of the last ones where they swing. One usually is after some dose, so a real film may be impure. Growth doesn't count as self-limited where a longer dose of the precursor, or of a co-reactant with Al or Zn, was found to raise the deposit steeply, to several layers. All four functionals put every checked deposition from a halide, a carbonyl or RuO4 too far uphill, by about half of its enthalpy's mean size, so a lack of growth, or etching, may be false even where they agree. This model missed our pass mark against published processes (70% of each outcome right, and temperatures within 50 K, better than guessing their median and 75% in order). So did an earlier version, whose cases guided its changes. It ran at its own doses, on flat faces, and is fitted to no case, but wasn't built blind to any. Growth counted, self-limited or not, at any temperature that the paper tried, unless one foreign solid stayed favoured. The figures are rev-vdW-DF2's. Its new cases are too few for a pass. Of 6 processes that grew the metal, it grew it in 3, but all of those are just old cases with one more dose. In 6 that grew an oxide or a nitride, it grew no metal, but nothing else either. For 7 precursors, its temperatures of decomposition were a mean 219 K from the published ones (42% of the absolute temperature; +162 K with its sign), or 120 K (23%; +40 K) if their carbon can become graphite, against 85 K for guessing their median. Many of the published ones are only upper bounds, and one is disputed. On the old cases, which are no test of the changes, it grew the metal in 19 of the 24 that did (RPBE in 4, and rev-vdW-DF2 in 2 if every adsorbate crowds every other), and wrongly in 3 of the 11 that didn't. It was off by 78 K (16%; +58 K) in 18 lowest reported temperatures of growth, against 47 K for guessing, and by 267 K (50%; +255 K) in 8 of decomposition, or 126 K (24%; +37 K) with graphite, against 86 K. Temperatures outside 50 to 650 °C count as those ends, and without graphite 9 of the 15 precursors didn't decompose below 650 °C. Most of the processes that grew the metal burn the ligands of Ru, Rh or Ir, and none confirms the model's growth from a chloride, or of a silicide or an aluminide. The model also missed our pass mark on published processes for Co, Cu, Ni, Pt, W and four nitrides, with no silicide or aluminide among them. They were listed beforehand, but the model was then changed after runs on closely related cycles, and a few weren't calculated. In rev-vdW-DF2 it grew the metal in 13 of 15 that did (7 if every adsorbate crowds every other, and 4 in RPBE), though two of those were only a Cu precursor's own decomposition. The count stayed at 13 until more of nitrogen's steps were added, which made it 14, but that came after these results had been seen, so the gain is no test. It grew the metal in just 2 of 12 more that had been set aside as poorer tests. It grew a conducting nitride in 2 of 10 that did, and only from 450 °C. Of 28 that gave an oxide, another nitride or nothing, it wrongly grew the conductor in 11 (4 with that crowding), and nothing in 14. With O₂ or O₃ as the only co-reactant, all 12 processes of Co, Cu, Ni and W really gave oxides, but it gave the metal in 7. It was off by a mean 122 K (23% of the absolute temperature; +89 K with its sign) in 11 lowest reported temperatures of growth, most of all on the nitrides, against 79 K for guessing their median. In 11 temperatures of decomposition, many only bounds and none on Cu or Ni, it was off by 264 K (51%; +264 K), or 135 K (26%; +84 K) with graphite, against 66 K. Those figures count as 650 °C the 2 that didn't grow below that, and the 7 that didn't decompose (1 with graphite)."], "members": [{"member": "Mo(110)", "note": "No temperature can be given in r²SCAN+rVV10 and RPBE. With shared crowding, 873 K. The precursor's carbon has no sink in the model's main runs, so any that stays shuts the face, and limits the growth by assumption. A lack of deposition by the precursor alone, or a window's upper end, is therefore no sign that it's stable. In the other limit, if its carbon can also become graphite with no barrier, which may be too easy, the precursor alone first goes on depositing at 200 °C in rev-vdW-DF2. Only bare C atoms and chains become graphite, so any other fragments can jam the face, and delay that by over 100 K.", "rev-vdW-DF2": 923.0, "optB88-vdW": 898.0}, {"member": "Mo(111)", "note": "No temperature can be given in RPBE. Perhaps lower in rev-vdW-DF2 and r²SCAN+rVV10. At 475 to 525 °C in rev-vdW-DF2; 275 to 325, 500 and 550 °C in r²SCAN+rVV10; 500 °C in optB88-vdW the deposit rises in step with the precursor's dose, though the precursor alone deposits almost nothing. That run has only the shared steps, and may crowd the precursor's own O, N or Si differently, so either result may be false. As the precursor lands, a ligand already lets go of much of its hold on the metal, so its binding includes that, and its first barriers aren't those of the whole molecule. Whether a search finds such a form is partly chance, and can make similar precursors' binding differ by over 2 eV. The precursor's carbon has no sink in the model's main runs, so any that stays shuts the face, and limits the growth by assumption. A lack of deposition by the precursor alone, or a window's upper end, is therefore no sign that it's stable. In the other limit, if its carbon can also become graphite with no barrier, which may be too easy, the precursor alone first goes on depositing at 50 °C in rev-vdW-DF2. Only bare C atoms and chains become graphite, so any other fragments can jam the face, and delay that by over 100 K."}, {"member": "Mo(321)", "note": "No temperature can be given in rev-vdW-DF2 and r²SCAN+rVV10. Perhaps lower in RPBE. In the model all sites are alike, and each fragment and top has the best place that was found, so on this face every site can act as the step's edge, and the terraces have no paths of their own. As the precursor lands, a ligand already lets go of much of its hold on the metal, so its binding includes that, and its first barriers aren't those of the whole molecule. Whether a search finds such a form is partly chance, and can make similar precursors' binding differ by over 2 eV. The precursor's carbon has no sink in the model's main runs, so any that stays shuts the face, and limits the growth by assumption. A lack of deposition by the precursor alone, or a window's upper end, is therefore no sign that it's stable. Only bare C atoms and chains become graphite, so any other fragments can jam the face, and delay that by over 100 K. Near or below the simulated amounts of C*, DFT's layers rebuild the face or react, so their saturation is unsure, and a real face may go on reacting."}]}, {"quantity": "the lowest temperature at which one dose of the precursor by itself leaves a C atom a nm² in broken ligands, in K", "methods_and_checks": ["Our own mean-field simulations of thermal ALD on one face of the film, every 25 °C from 50 to 650 °C, with rate constants from plane-wave DFT: rev-vdW-DF2's structures and vibrations, and each functional's single points. Doses are 10 Pa of the precursor for 2 s and 100 Pa of each co-reactant for 10 s. optB88-vdW is close kin to rev-vdW-DF2, and RPBE has no dispersion, which can give a molecule a false barrier to landing. The model has only the film's own surface and buries free carbon only where a quantity says so, so it can miss the decomposition that ends a real window. It assumes that by-products never return, so that an uphill cycle can run, that a dose of Si or B limits itself, and that just one layer of a compound film can react in a cycle, and mixes freely. It also assumes that H and a co-reactant's own species don't crowd the precursor's, though in DFT's layers they do. Many windows rest on that, so a note gives rev-vdW-DF2's value with shared crowding where it differs. Each cycle has its own list of steps, whose choice can change a carbon-bearing precursor's growth hundreds of times, and decide whether there is any. A full layer can jam, since a step's products need their whole size in it, which can give a false lack of growth. Growth can be very sensitive to those sizes: making one residue 7% smaller cut one cycle's a hundredfold, and giving fragments that differ only in H their own sizes, in place of one, moved some onsets by over 200 K, in several functionals alike. Growth counts as the film's where it's near its composition, the precursor doesn't go on depositing with its residues, and no one foreign solid stays favoured, with over one atom a nm² of its foreign elements on the face, through all the doses (in unlimited growth, the precursor's) of the last cycle, or of most of the last ones where they swing. One usually is after some dose, so a real film may be impure. Growth doesn't count as self-limited where a longer dose of the precursor, or of a co-reactant with Al or Zn, was found to raise the deposit steeply, to several layers. All four functionals put every checked deposition from a halide, a carbonyl or RuO4 too far uphill, by about half of its enthalpy's mean size, so a lack of growth, or etching, may be false even where they agree. This model missed our pass mark against published processes (70% of each outcome right, and temperatures within 50 K, better than guessing their median and 75% in order). So did an earlier version, whose cases guided its changes. It ran at its own doses, on flat faces, and is fitted to no case, but wasn't built blind to any. Growth counted, self-limited or not, at any temperature that the paper tried, unless one foreign solid stayed favoured. The figures are rev-vdW-DF2's. Its new cases are too few for a pass. Of 6 processes that grew the metal, it grew it in 3, but all of those are just old cases with one more dose. In 6 that grew an oxide or a nitride, it grew no metal, but nothing else either. For 7 precursors, its temperatures of decomposition were a mean 219 K from the published ones (42% of the absolute temperature; +162 K with its sign), or 120 K (23%; +40 K) if their carbon can become graphite, against 85 K for guessing their median. Many of the published ones are only upper bounds, and one is disputed. On the old cases, which are no test of the changes, it grew the metal in 19 of the 24 that did (RPBE in 4, and rev-vdW-DF2 in 2 if every adsorbate crowds every other), and wrongly in 3 of the 11 that didn't. It was off by 78 K (16%; +58 K) in 18 lowest reported temperatures of growth, against 47 K for guessing, and by 267 K (50%; +255 K) in 8 of decomposition, or 126 K (24%; +37 K) with graphite, against 86 K. Temperatures outside 50 to 650 °C count as those ends, and without graphite 9 of the 15 precursors didn't decompose below 650 °C. Most of the processes that grew the metal burn the ligands of Ru, Rh or Ir, and none confirms the model's growth from a chloride, or of a silicide or an aluminide. The model also missed our pass mark on published processes for Co, Cu, Ni, Pt, W and four nitrides, with no silicide or aluminide among them. They were listed beforehand, but the model was then changed after runs on closely related cycles, and a few weren't calculated. In rev-vdW-DF2 it grew the metal in 13 of 15 that did (7 if every adsorbate crowds every other, and 4 in RPBE), though two of those were only a Cu precursor's own decomposition. The count stayed at 13 until more of nitrogen's steps were added, which made it 14, but that came after these results had been seen, so the gain is no test. It grew the metal in just 2 of 12 more that had been set aside as poorer tests. It grew a conducting nitride in 2 of 10 that did, and only from 450 °C. Of 28 that gave an oxide, another nitride or nothing, it wrongly grew the conductor in 11 (4 with that crowding), and nothing in 14. With O₂ or O₃ as the only co-reactant, all 12 processes of Co, Cu, Ni and W really gave oxides, but it gave the metal in 7. It was off by a mean 122 K (23% of the absolute temperature; +89 K with its sign) in 11 lowest reported temperatures of growth, most of all on the nitrides, against 79 K for guessing their median. In 11 temperatures of decomposition, many only bounds and none on Cu or Ni, it was off by 264 K (51%; +264 K), or 135 K (26%; +84 K) with graphite, against 66 K. Those figures count as 650 °C the 2 that didn't grow below that, and the 7 that didn't decompose (1 with graphite)."], "members": [{"member": "Mo(110)", "note": "None up to 923 K in RPBE. Perhaps lower in rev-vdW-DF2, r²SCAN+rVV10 and optB88-vdW. The precursor's carbon has no sink in the model's main runs, so any that stays shuts the face, and limits the growth by assumption. A lack of deposition by the precursor alone, or a window's upper end, is therefore no sign that it's stable. In the other limit, if its carbon can also become graphite with no barrier, which may be too easy, the precursor alone first goes on depositing at 200 °C in rev-vdW-DF2. Only bare C atoms and chains become graphite, so any other fragments can jam the face, and delay that by over 100 K."}, {"member": "Mo(111)", "note": "None up to 923 K in RPBE. Perhaps lower in rev-vdW-DF2, r²SCAN+rVV10 and optB88-vdW. At 475 to 525 °C in rev-vdW-DF2; 275 to 325, 500 and 550 °C in r²SCAN+rVV10; 500 °C in optB88-vdW the deposit rises in step with the precursor's dose, though the precursor alone deposits almost nothing. That run has only the shared steps, and may crowd the precursor's own O, N or Si differently, so either result may be false. As the precursor lands, a ligand already lets go of much of its hold on the metal, so its binding includes that, and its first barriers aren't those of the whole molecule. Whether a search finds such a form is partly chance, and can make similar precursors' binding differ by over 2 eV. The precursor's carbon has no sink in the model's main runs, so any that stays shuts the face, and limits the growth by assumption. A lack of deposition by the precursor alone, or a window's upper end, is therefore no sign that it's stable. In the other limit, if its carbon can also become graphite with no barrier, which may be too easy, the precursor alone first goes on depositing at 50 °C in rev-vdW-DF2. Only bare C atoms and chains become graphite, so any other fragments can jam the face, and delay that by over 100 K."}, {"member": "Mo(321)", "note": "Perhaps lower in RPBE. In the model all sites are alike, and each fragment and top has the best place that was found, so on this face every site can act as the step's edge, and the terraces have no paths of their own. As the precursor lands, a ligand already lets go of much of its hold on the metal, so its binding includes that, and its first barriers aren't those of the whole molecule. Whether a search finds such a form is partly chance, and can make similar precursors' binding differ by over 2 eV. The precursor's carbon has no sink in the model's main runs, so any that stays shuts the face, and limits the growth by assumption. A lack of deposition by the precursor alone, or a window's upper end, is therefore no sign that it's stable. Only bare C atoms and chains become graphite, so any other fragments can jam the face, and delay that by over 100 K. Near or below the simulated amounts of C*, DFT's layers rebuild the face or react, so their saturation is unsure, and a real face may go on reacting."}]}, {"quantity": "the lowest temperature at which the precursor by itself goes on depositing if its carbon can also become graphite with no barrier, in K", "methods_and_checks": ["Our own mean-field simulations of thermal ALD on one face of the film, every 25 °C from 50 to 650 °C, with rate constants from plane-wave DFT: rev-vdW-DF2's structures and vibrations, and each functional's single points. Doses are 10 Pa of the precursor for 2 s and 100 Pa of each co-reactant for 10 s. optB88-vdW is close kin to rev-vdW-DF2, and RPBE has no dispersion, which can give a molecule a false barrier to landing. The model has only the film's own surface and buries free carbon only where a quantity says so, so it can miss the decomposition that ends a real window. It assumes that by-products never return, so that an uphill cycle can run, that a dose of Si or B limits itself, and that just one layer of a compound film can react in a cycle, and mixes freely. It also assumes that H and a co-reactant's own species don't crowd the precursor's, though in DFT's layers they do. Many windows rest on that, so a note gives rev-vdW-DF2's value with shared crowding where it differs. Each cycle has its own list of steps, whose choice can change a carbon-bearing precursor's growth hundreds of times, and decide whether there is any. A full layer can jam, since a step's products need their whole size in it, which can give a false lack of growth. Growth can be very sensitive to those sizes: making one residue 7% smaller cut one cycle's a hundredfold, and giving fragments that differ only in H their own sizes, in place of one, moved some onsets by over 200 K, in several functionals alike. Growth counts as the film's where it's near its composition, the precursor doesn't go on depositing with its residues, and no one foreign solid stays favoured, with over one atom a nm² of its foreign elements on the face, through all the doses (in unlimited growth, the precursor's) of the last cycle, or of most of the last ones where they swing. One usually is after some dose, so a real film may be impure. Growth doesn't count as self-limited where a longer dose of the precursor, or of a co-reactant with Al or Zn, was found to raise the deposit steeply, to several layers. All four functionals put every checked deposition from a halide, a carbonyl or RuO4 too far uphill, by about half of its enthalpy's mean size, so a lack of growth, or etching, may be false even where they agree. This model missed our pass mark against published processes (70% of each outcome right, and temperatures within 50 K, better than guessing their median and 75% in order). So did an earlier version, whose cases guided its changes. It ran at its own doses, on flat faces, and is fitted to no case, but wasn't built blind to any. Growth counted, self-limited or not, at any temperature that the paper tried, unless one foreign solid stayed favoured. The figures are rev-vdW-DF2's. Its new cases are too few for a pass. Of 6 processes that grew the metal, it grew it in 3, but all of those are just old cases with one more dose. In 6 that grew an oxide or a nitride, it grew no metal, but nothing else either. For 7 precursors, its temperatures of decomposition were a mean 219 K from the published ones (42% of the absolute temperature; +162 K with its sign), or 120 K (23%; +40 K) if their carbon can become graphite, against 85 K for guessing their median. Many of the published ones are only upper bounds, and one is disputed. On the old cases, which are no test of the changes, it grew the metal in 19 of the 24 that did (RPBE in 4, and rev-vdW-DF2 in 2 if every adsorbate crowds every other), and wrongly in 3 of the 11 that didn't. It was off by 78 K (16%; +58 K) in 18 lowest reported temperatures of growth, against 47 K for guessing, and by 267 K (50%; +255 K) in 8 of decomposition, or 126 K (24%; +37 K) with graphite, against 86 K. Temperatures outside 50 to 650 °C count as those ends, and without graphite 9 of the 15 precursors didn't decompose below 650 °C. Most of the processes that grew the metal burn the ligands of Ru, Rh or Ir, and none confirms the model's growth from a chloride, or of a silicide or an aluminide. The model also missed our pass mark on published processes for Co, Cu, Ni, Pt, W and four nitrides, with no silicide or aluminide among them. They were listed beforehand, but the model was then changed after runs on closely related cycles, and a few weren't calculated. In rev-vdW-DF2 it grew the metal in 13 of 15 that did (7 if every adsorbate crowds every other, and 4 in RPBE), though two of those were only a Cu precursor's own decomposition. The count stayed at 13 until more of nitrogen's steps were added, which made it 14, but that came after these results had been seen, so the gain is no test. It grew the metal in just 2 of 12 more that had been set aside as poorer tests. It grew a conducting nitride in 2 of 10 that did, and only from 450 °C. Of 28 that gave an oxide, another nitride or nothing, it wrongly grew the conductor in 11 (4 with that crowding), and nothing in 14. With O₂ or O₃ as the only co-reactant, all 12 processes of Co, Cu, Ni and W really gave oxides, but it gave the metal in 7. It was off by a mean 122 K (23% of the absolute temperature; +89 K with its sign) in 11 lowest reported temperatures of growth, most of all on the nitrides, against 79 K for guessing their median. In 11 temperatures of decomposition, many only bounds and none on Cu or Ni, it was off by 264 K (51%; +264 K), or 135 K (26%; +84 K) with graphite, against 66 K. Those figures count as 650 °C the 2 that didn't grow below that, and the 7 that didn't decompose (1 with graphite)."], "members": [{"member": "Mo(110)", "note": "No temperature can be given in RPBE. The precursor's carbon has no sink in the model's main runs, so any that stays shuts the face, and limits the growth by assumption. A lack of deposition by the precursor alone, or a window's upper end, is therefore no sign that it's stable. In the other limit, if its carbon can also become graphite with no barrier, which may be too easy, the precursor alone first goes on depositing at 200 °C in rev-vdW-DF2. Only bare C atoms and chains become graphite, so any other fragments can jam the face, and delay that by over 100 K.", "r²SCAN+rVV10": 523.0}, {"member": "Mo(111)", "note": "No temperature can be given in RPBE. Perhaps lower in rev-vdW-DF2 and r²SCAN+rVV10. At 475 to 525 °C in rev-vdW-DF2; 275 to 325, 500 and 550 °C in r²SCAN+rVV10; 500 °C in optB88-vdW the deposit rises in step with the precursor's dose, though the precursor alone deposits almost nothing. That run has only the shared steps, and may crowd the precursor's own O, N or Si differently, so either result may be false. As the precursor lands, a ligand already lets go of much of its hold on the metal, so its binding includes that, and its first barriers aren't those of the whole molecule. Whether a search finds such a form is partly chance, and can make similar precursors' binding differ by over 2 eV. The precursor's carbon has no sink in the model's main runs, so any that stays shuts the face, and limits the growth by assumption. A lack of deposition by the precursor alone, or a window's upper end, is therefore no sign that it's stable. In the other limit, if its carbon can also become graphite with no barrier, which may be too easy, the precursor alone first goes on depositing at 50 °C in rev-vdW-DF2. Only bare C atoms and chains become graphite, so any other fragments can jam the face, and delay that by over 100 K."}, {"member": "Mo(321)", "note": "Perhaps lower in RPBE. In the model all sites are alike, and each fragment and top has the best place that was found, so on this face every site can act as the step's edge, and the terraces have no paths of their own. As the precursor lands, a ligand already lets go of much of its hold on the metal, so its binding includes that, and its first barriers aren't those of the whole molecule. Whether a search finds such a form is partly chance, and can make similar precursors' binding differ by over 2 eV. The precursor's carbon has no sink in the model's main runs, so any that stays shuts the face, and limits the growth by assumption. A lack of deposition by the precursor alone, or a window's upper end, is therefore no sign that it's stable. Only bare C atoms and chains become graphite, so any other fragments can jam the face, and delay that by over 100 K. Near or below the simulated amounts of C*, DFT's layers rebuild the face or react, so their saturation is unsure, and a real face may go on reacting."}]}, {"quantity": "the width of the film's window of self-limited growth up to 400 °C, in K (25 for each temperature in it)", "methods_and_checks": ["Our own mean-field simulations of thermal ALD on one face of the film, every 25 °C from 50 to 650 °C, with rate constants from plane-wave DFT: rev-vdW-DF2's structures and vibrations, and each functional's single points. Doses are 10 Pa of the precursor for 2 s and 100 Pa of each co-reactant for 10 s. optB88-vdW is close kin to rev-vdW-DF2, and RPBE has no dispersion, which can give a molecule a false barrier to landing. The model has only the film's own surface and buries free carbon only where a quantity says so, so it can miss the decomposition that ends a real window. It assumes that by-products never return, so that an uphill cycle can run, that a dose of Si or B limits itself, and that just one layer of a compound film can react in a cycle, and mixes freely. It also assumes that H and a co-reactant's own species don't crowd the precursor's, though in DFT's layers they do. Many windows rest on that, so a note gives rev-vdW-DF2's value with shared crowding where it differs. Each cycle has its own list of steps, whose choice can change a carbon-bearing precursor's growth hundreds of times, and decide whether there is any. A full layer can jam, since a step's products need their whole size in it, which can give a false lack of growth. Growth can be very sensitive to those sizes: making one residue 7% smaller cut one cycle's a hundredfold, and giving fragments that differ only in H their own sizes, in place of one, moved some onsets by over 200 K, in several functionals alike. Growth counts as the film's where it's near its composition, the precursor doesn't go on depositing with its residues, and no one foreign solid stays favoured, with over one atom a nm² of its foreign elements on the face, through all the doses (in unlimited growth, the precursor's) of the last cycle, or of most of the last ones where they swing. One usually is after some dose, so a real film may be impure. Growth doesn't count as self-limited where a longer dose of the precursor, or of a co-reactant with Al or Zn, was found to raise the deposit steeply, to several layers. All four functionals put every checked deposition from a halide, a carbonyl or RuO4 too far uphill, by about half of its enthalpy's mean size, so a lack of growth, or etching, may be false even where they agree. This model missed our pass mark against published processes (70% of each outcome right, and temperatures within 50 K, better than guessing their median and 75% in order). So did an earlier version, whose cases guided its changes. It ran at its own doses, on flat faces, and is fitted to no case, but wasn't built blind to any. Growth counted, self-limited or not, at any temperature that the paper tried, unless one foreign solid stayed favoured. The figures are rev-vdW-DF2's. Its new cases are too few for a pass. Of 6 processes that grew the metal, it grew it in 3, but all of those are just old cases with one more dose. In 6 that grew an oxide or a nitride, it grew no metal, but nothing else either. For 7 precursors, its temperatures of decomposition were a mean 219 K from the published ones (42% of the absolute temperature; +162 K with its sign), or 120 K (23%; +40 K) if their carbon can become graphite, against 85 K for guessing their median. Many of the published ones are only upper bounds, and one is disputed. On the old cases, which are no test of the changes, it grew the metal in 19 of the 24 that did (RPBE in 4, and rev-vdW-DF2 in 2 if every adsorbate crowds every other), and wrongly in 3 of the 11 that didn't. It was off by 78 K (16%; +58 K) in 18 lowest reported temperatures of growth, against 47 K for guessing, and by 267 K (50%; +255 K) in 8 of decomposition, or 126 K (24%; +37 K) with graphite, against 86 K. Temperatures outside 50 to 650 °C count as those ends, and without graphite 9 of the 15 precursors didn't decompose below 650 °C. Most of the processes that grew the metal burn the ligands of Ru, Rh or Ir, and none confirms the model's growth from a chloride, or of a silicide or an aluminide. The model also missed our pass mark on published processes for Co, Cu, Ni, Pt, W and four nitrides, with no silicide or aluminide among them. They were listed beforehand, but the model was then changed after runs on closely related cycles, and a few weren't calculated. In rev-vdW-DF2 it grew the metal in 13 of 15 that did (7 if every adsorbate crowds every other, and 4 in RPBE), though two of those were only a Cu precursor's own decomposition. The count stayed at 13 until more of nitrogen's steps were added, which made it 14, but that came after these results had been seen, so the gain is no test. It grew the metal in just 2 of 12 more that had been set aside as poorer tests. It grew a conducting nitride in 2 of 10 that did, and only from 450 °C. Of 28 that gave an oxide, another nitride or nothing, it wrongly grew the conductor in 11 (4 with that crowding), and nothing in 14. With O₂ or O₃ as the only co-reactant, all 12 processes of Co, Cu, Ni and W really gave oxides, but it gave the metal in 7. It was off by a mean 122 K (23% of the absolute temperature; +89 K with its sign) in 11 lowest reported temperatures of growth, most of all on the nitrides, against 79 K for guessing their median. In 11 temperatures of decomposition, many only bounds and none on Cu or Ni, it was off by 264 K (51%; +264 K), or 135 K (26%; +84 K) with graphite, against 66 K. Those figures count as 650 °C the 2 that didn't grow below that, and the 7 that didn't decompose (1 with graphite)."], "members": [{"member": "Mo(110)", "note": "With shared crowding, 0 K. The precursor's own deposition leaves 0 K of rev-vdW-DF2's window if its carbon can also become graphite with no barrier. At 400 °C rev-vdW-DF2 favours solid C after Mo(PhEt)2, by 0.50 eV an atom; and MoO2 after HCOOH, by 0.63 eV an atom. The model keeps such atoms on top, for another dose to remove, so a real film may be less pure, or that solid. The precursor's carbon has no sink in the model's main runs, so any that stays shuts the face, and limits the growth by assumption. A lack of deposition by the precursor alone, or a window's upper end, is therefore no sign that it's stable. In the other limit, if its carbon can also become graphite with no barrier, which may be too easy, the precursor alone first goes on depositing at 200 °C in rev-vdW-DF2. Only bare C atoms and chains become graphite, so any other fragments can jam the face, and delay that by over 100 K. At 375 °C in rev-vdW-DF2; 400 °C in optB88-vdW, where no growth is given, Mo starts to deposit within 200 more cycles, though perhaps not as the pure film. A functional was run so long at one temperature at most, so growth may start late at others too. Near or below the simulated amounts of O*, DFT's layers rebuild the face or react, so their saturation is unsure, and a real face may go on reacting.", "rev-vdW-DF2": 25.0, "r²SCAN+rVV10": 25.0, "optB88-vdW": 0.0, "RPBE": 0.0}, {"member": "Mo(111)", "note": "At 475 to 525 °C in rev-vdW-DF2; 275 to 325, 500 and 550 °C in r²SCAN+rVV10; 500 °C in optB88-vdW the deposit rises in step with the precursor's dose, though the precursor alone deposits almost nothing. That run has only the shared steps, and may crowd the precursor's own O, N or Si differently, so either result may be false. As the precursor lands, a ligand already lets go of much of its hold on the metal, so its binding includes that, and its first barriers aren't those of the whole molecule. Whether a search finds such a form is partly chance, and can make similar precursors' binding differ by over 2 eV. The precursor's carbon has no sink in the model's main runs, so any that stays shuts the face, and limits the growth by assumption. A lack of deposition by the precursor alone, or a window's upper end, is therefore no sign that it's stable. In the other limit, if its carbon can also become graphite with no barrier, which may be too easy, the precursor alone first goes on depositing at 50 °C in rev-vdW-DF2. Only bare C atoms and chains become graphite, so any other fragments can jam the face, and delay that by over 100 K. Growth counts as self-limited at 125 °C in rev-vdW-DF2; 100 to 125 and 525 °C in r²SCAN+rVV10, though it's unlimited at a lower temperature. Only thresholds tell the two apart, so it may still rise in step with the dose. Near or below the simulated amounts of O*, DFT's layers rebuild the face or react, so their saturation is unsure, and a real face may go on reacting.", "rev-vdW-DF2": 0.0, "r²SCAN+rVV10": 0.0, "optB88-vdW": 0.0, "RPBE": 0.0}, {"member": "Mo(321)", "note": "With shared crowding, 0 K. The precursor's own deposition leaves 0 K of rev-vdW-DF2's window if its carbon can also become graphite with no barrier. At 375 °C rev-vdW-DF2 favours solid MoC after Mo(PhEt)2, by 0.31 eV an atom; and MoO2 after HCOOH, by 0.59 eV an atom. The model keeps such atoms on top, for another dose to remove, so a real film may be less pure, or that solid. In the model all sites are alike, and each fragment and top has the best place that was found, so on this face every site can act as the step's edge, and the terraces have no paths of their own. As the precursor lands, a ligand already lets go of much of its hold on the metal, so its binding includes that, and its first barriers aren't those of the whole molecule. Whether a search finds such a form is partly chance, and can make similar precursors' binding differ by over 2 eV. The precursor's carbon has no sink in the model's main runs, so any that stays shuts the face, and limits the growth by assumption. A lack of deposition by the precursor alone, or a window's upper end, is therefore no sign that it's stable. Only bare C atoms and chains become graphite, so any other fragments can jam the face, and delay that by over 100 K. At 350 °C in optB88-vdW, where no growth is given, Mo starts to deposit within 200 more cycles, though perhaps not as the pure film. A functional was run so long at one temperature at most, so growth may start late at others too. Near or below the simulated amounts of C* and O*, DFT's layers rebuild the face or react, so their saturation is unsure, and a real face may go on reacting.", "optB88-vdW": 0.0, "RPBE": 0.0}]}]}